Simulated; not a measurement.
{"material": "Fm-3m NdSb(100) on Pm-3m RbAu(100)", "family": "metals on semiconductors and insulators", "design": {"substrate": "RbAu", "film": "NdSb", "fit": 1}, "method": "One abrupt interface between two stoichiometric slabs in vacuum, at 0 K, with the film strained to the substrate. Indices are on the axes of each space group's standard setting. Each crystal was relaxed beforehand in r²SCAN+rVV10 in VASP. The learned potential PET-MAD ranked its faces and endings, and with D3 chose the arrangement, and but for magnetic metals and some other magnets set the film's thinning and inner displacements and each slab's far face, which DFT holds as they are. r²SCAN+rVV10 in our DFT code (PAW, 480 eV, dipole correction) relaxed up to 6 Å on each side of the interface, and the same atoms of each slab alone, for up to three pairs of endings. The values are those of the pair with the highest work of separation less the cost of its two cuts, which is the potential's less what the bare slabs gain in DFT. Band edges are those of the unstrained bulk crystals in HSE06, plus any spin–orbit shift from r²SCAN in VASP, lined up by the atoms' potentials in each slab's middle, and followed to the interface along any field there.", "check_against_measurements": {"summary": "The barriers were compared with published measurements on 249 pairs, whatever face was measured and with a pair's two barriers related by its measured gap, and were 0.45 eV off for electrons and 0.53 for holes (root mean square), with the largest misses on wide gaps. Their differences between two substrates under one metal beat predicting none, though for electrons only narrowly without the gaps of over 5 eV, but those between two metals on one substrate didn't: they were 0.44 eV off against 0.38, though 70% of those measured at 0.2 eV or more had the right sign. The works were compared with those of 62 pairs, mostly from liquid drops on ceramics or glass and then raised by 28% (the median by which the solid metals' calculated surface energies exceed their liquids' measured surface tensions), and were 0.76 J/m² too high on average, most of all on nitrides, SiC and diamond, and their differences were worse than predicting none (1.04 against 0.54 J/m²). The dipole is unchecked. Where two metals' barriers were calculated to differ by 0.65 eV or more, the measured difference was typically a third of that, so a ranking of metals is the calculation's, and may not hold in real contacts. The 25 electron barriers that were calculated at 0.6 eV or less, with 1.5 eV or more for holes, were 0.5 eV too low on average. About a fifth of the library was added after this comparison: most of its magnets, ordered alloys and semimetals, every crystal of over 24 atoms, and those with Pr, Nd or a noble gas. Eleven electron barriers with those metals, seven of them Cr's, were then 0.77 eV off, or 0.43 without Cr on BN, which was 2.2 eV too low. Three more were stopped unfinished.", "properties": {"electron barrier": {"bar": "missed, with an error in a change of substrate of 0.63 eV, against a bar of 0.40 and 1.31 for predicting no change", "least_change_taken_as_resolved": "0.65 eV"}, "hole barrier": {"bar": "missed, with an error in a change of substrate of 0.80 eV, against a bar of 0.40 and 1.71 for predicting no change", "least_change_taken_as_resolved": "0.8 eV"}}, "failed": {"a barrier's change between two metals on one substrate": "an error of 0.44 eV, against a bar of 0.40 and 0.38 for predicting no change", "work of separation": "an error in a change of 1.04 J/m², against a bar of 0.45 and 0.54 for predicting no change"}}, "known_limit": "Against measurements of liquid metals on crystals with a gap, this method's works of separation did worse than predicting no change. They are those of ideal, clean faces, and can be many times the measured ones, above all on diamond, SiC and nitrides.", "warnings": ["The 4f electrons of Nd are held in the core, as for a trivalent atom, by pslibrary's PAW files with an added f projector that was set by agreement with VASP.", "Nothing tests how far the two crystals would react in time, or whether this interface could be grown. Other faces, endings or oxygen contents can give very different values."], "caution": "Some of these results are doubtful; see the notes after them.", "substrate": {"formula": "RbAu", "space_group": "Pm-3m", "lattice_lengths_A": [4.047, 4.047, 4.047], "face": "(100)", "cells_in_the_ending": 2, "outer_planes_before_relaxing": "Au, Rb₂ at 2.0 Å", "on_the_relaxed_bare_face": "each element's outermost atom lies at a depth of 0.0 Å for Au and 1.7 Å for Rb", "hse06_gap_eV": 0.18, "r2scan_rvv10_gap_without_spin_orbit_coupling_eV": 0.38, "spin_orbit_coupling_included": true, "bare_ionisation_energy_eV": 4.51, "bare_electron_affinity_eV": 4.33}, "film": {"formula": "NdSb", "space_group": "Fm-3m", "lattice_lengths_A": [6.386, 6.386, 6.386], "face": "(100)", "cells_in_the_ending": 1, "outer_planes_before_relaxing": "NdSb, NdSb at 3.2 Å", "on_the_relaxed_bare_face": "each element's outermost atom lies at a depth of 0.0 Å for Sb and 0.2 Å for Nd", "note": "The lattice lengths are the unstrained crystal's, and the bare levels the strained film's.", "bare_work_function_eV": 3.97}, "fit": "8 cells of NdSb(100) on 10 of RbAu(100), with [010] along [01-3], in 163.7 Å² and 184 atoms; the film is strained by +0.2% and +0.2% in the plane and +0.2% along its normal", "values": {"electron_barrier_eV": -0.08, "hole_barrier_eV": 0.26, "work_of_separation_J_per_m2": 0.68, "shortest_distance_across_A": 2.81, "interface_dipole_eV": -0.28}, "standard_errors": {"electron_barrier_eV": 0.31, "hole_barrier_eV": 0.31, "interface_dipole_eV": 0.31}, "definitions": {"electron_barrier_eV": "The substrate's conduction edge less the Fermi level.", "hole_barrier_eV": "The Fermi level less the substrate's valence edge.", "work_of_separation_J_per_m2": "The energy to part the interface into two relaxed slabs, with the film still strained.", "shortest_distance_across_A": "The shortest distance between an atom of the substrate and one of the film.", "interface_dipole_eV": "How far joining raises the film's levels against the substrate's, from where a common vacuum level puts them.", "standard_errors": "Rough allowances for tied endings, a field in a slab, charge in r²SCAN's bands or a semimetal's gap on the k-mesh. They aren't statistical, and leave out the method's own error."}, "search": ["the learned potential PET-MAD, with D3's dispersion, relaxed 32 placings of 2 pairs of endings, and has a work of separation of 0.68 J/m² for this one", "RbAu(100) is made neutral by a partly filled outer plane, and ends, before relaxing and in 2 cells of its face, in Au, Rb₂ at 2.0 Å", "NdSb ends, before relaxing and in one cell of its face, in NdSb, NdSb at 3.2 Å", "the potential has no spin, and was given La in place of Nd"], "other_endings": ["in the same DFT with RbAu ending in Rb, Au₂ at 2.0 Å, which ranks 0.47 J/m² behind: electron barrier 0.95 eV, hole barrier −0.77 eV, dipole +1.99 eV and work of separation 0.21 J/m², with a bare ionisation energy of 1.21 eV for RbAu and Sb–Rb nearest across (its joined cell's furthest atom, of Rb, moved 0.49 Å; less sure, for charge in r²SCAN's own bands and a negative barrier)"], "bonding": "shortest distance across 2.81 Å (Sb–Au, the film's atom first); contacts within 1.17 times their covalent radii and 0.7 Å of both atoms' shortest: Sb–Au 2.4 per nm² at 2.81–2.95 Å, Nd–Au 4.9 per nm² at 2.90–3.33 Å, Sb–Rb 0.6 per nm² at 4.09 Å, Nd–Rb 0.6 per nm² at 4.68 Å", "structure": {"cell_A": [[-4.047, 12.14, 0.0], [-12.14, -4.047, 0.0], [0.0, 0.0, 50.4]], "symbols": "Au Rb Rb Au Au Rb Rb Au Au Rb Rb Au Au Rb Rb Au Au Rb Rb Au Au Rb Rb Au Au Rb Rb Au Au Rb Rb Au Au Rb Rb Au Au Rb Rb Au Au Rb Rb Au Au Rb Rb Au Au Rb Rb Au Au Rb Rb Au Au Rb Rb Au Au Rb Rb Au Au Rb Rb Au Au Rb Rb Au Au Rb Rb Au Au Rb Rb Au Au Rb Rb Au Au Rb Rb Au Au Rb Rb Au Au Rb Rb Au Au Rb Rb Au Au Rb Rb Au Au Rb Rb Au Au Rb Rb Au Au Rb Rb Au Au Rb Rb Au Nd Sb Nd Sb Nd Sb Nd Sb Nd Sb Nd Sb Nd Sb Nd Sb Nd Sb Nd Sb Nd Sb Nd Sb Nd Sb Nd Sb Nd Sb Nd Sb Nd Sb Nd Sb Nd Sb Nd Sb Nd Sb Nd Sb Nd Sb Nd Sb Nd Sb Nd Sb Nd Sb Nd Sb Nd Sb Nd Sb Nd Sb Nd Sb", "substrate_atoms": 120, "positions_from_the_learned_potential_A": [[-6.07, 2.02, 7.42], [-8.09, -0.0, 9.08], [-8.09, 4.05, 9.08], [-6.08, 2.02, 11.15], [-10.12, 2.03, 11.07], [-8.09, -0.0, 13.1], [-8.09, 4.05, 13.1], [-6.07, 2.02, 15.12], [-10.12, 2.02, 15.12], [-8.09, -0.0, 17.15], [-8.09, 4.05, 17.15], [-6.07, 2.02, 19.17], [-10.12, 2.02, 19.17], [-8.09, -0.0, 21.19], [-8.09, 4.05, 21.19], [-6.07, 2.02, 23.22], [-10.12, 2.02, 23.22], [-8.09, -0.0, 25.24], [-8.09, 4.05, 25.24], [-5.99, 2.11, 27.27], [-10.36, 2.02, 27.77], [-8.0, 0.08, 29.19], [-8.1, 4.06, 29.14], [-10.28, 1.98, 30.63], [-10.12, 6.07, 7.42], [-12.14, 4.04, 9.08], [-12.13, 8.1, 9.08], [-10.12, 6.07, 11.15], [-14.17, 6.07, 11.07], [-12.14, 4.05, 13.1], [-12.14, 8.09, 13.1], [-10.12, 6.07, 15.12], [-14.16, 6.07, 15.12], [-12.14, 4.05, 17.15], [-12.14, 8.09, 17.15], [-10.12, 6.07, 19.17], [-14.16, 6.07, 19.17], [-12.14, 4.05, 21.19], [-12.14, 8.09, 21.19], [-10.12, 6.07, 23.22], [-14.16, 6.07, 23.22], [-12.14, 4.05, 25.24], [-12.14, 8.09, 25.24], [-10.21, 5.96, 27.25], [-14.16, 5.99, 27.15], [-12.36, 4.24, 29.45], [-12.16, 8.22, 28.91], [-13.97, 6.85, 31.12], [-10.12, -2.03, 7.42], [-4.05, 12.14, 9.08], [-12.13, 0.0, 9.08], [-10.12, -2.02, 11.15], [-2.03, 2.03, 11.07], [0.0, 0.0, 13.1], [-12.14, 0.0, 13.1], [-10.12, -2.02, 15.12], [-2.02, 2.02, 15.12], [0.0, 0.0, 17.15], [-12.14, 0.0, 17.15], [-10.12, -2.02, 19.17], [-2.02, 2.02, 19.17], [0.0, 0.0, 21.19], [-12.14, 0.0, 21.19], [-10.12, -2.02, 23.22], [-2.02, 2.02, 23.22], [0.0, 0.0, 25.24], [-12.14, 0.0, 25.24], [-10.15, -1.89, 27.21], [-2.07, 2.05, 27.14], [-16.16, 8.04, 28.88], [-12.34, -0.23, 29.32], [-1.73, 1.4, 31.16], [-2.03, 6.07, 7.42], [-4.05, 4.04, 9.08], [-4.04, 8.1, 9.08], [-2.03, 6.07, 11.15], [-6.07, 6.07, 11.07], [-4.05, 4.05, 13.1], [-4.05, 8.09, 13.1], [-2.02, 6.07, 15.12], [-6.07, 6.07, 15.12], [-4.05, 4.05, 17.15], [-4.05, 8.09, 17.15], [-2.02, 6.07, 19.17], [-6.07, 6.07, 19.17], [-4.05, 4.05, 21.19], [-4.05, 8.09, 21.19], [-2.02, 6.07, 23.22], [-6.07, 6.07, 23.22], [-4.05, 4.05, 25.24], [-4.05, 8.09, 25.24], [-2.1, 6.13, 27.47], [-5.85, 6.03, 27.4], [-3.99, 3.98, 29.48], [-4.0, 8.27, 29.49], [-6.27, 6.09, 31.03], [-6.07, 10.11, 7.42], [-8.09, 8.09, 9.08], [-4.04, 0.0, 9.08], [-6.08, 10.12, 11.15], [-6.07, -2.02, 11.07], [-8.09, 8.09, 13.1], [-4.05, -0.0, 13.1], [-6.07, 10.12, 15.12], [-10.12, 10.12, 15.12], [-8.09, 8.09, 17.15], [-4.05, -0.0, 17.15], [-6.07, 10.12, 19.17], [-10.12, 10.12, 19.17], [-8.09, 8.09, 21.19], [-4.05, -0.0, 21.19], [-6.07, 10.12, 23.22], [-10.12, 10.12, 23.22], [-8.09, 8.09, 25.24], [-4.05, -0.0, 25.24], [-6.07, 10.03, 27.21], [-5.99, -1.97, 27.23], [-8.08, 7.93, 29.05], [-3.92, 0.04, 29.14], [-10.0, 10.06, 30.29], [-10.71, 3.16, 42.82], [-13.75, 2.15, 42.98], [-13.75, 2.14, 39.67], [-10.72, 3.16, 39.65], [-10.69, 3.19, 36.4], [-13.73, 2.16, 36.48], [-13.68, 2.15, 33.39], [-10.7, 3.3, 33.03], [-12.74, 9.23, 42.82], [-15.77, 8.22, 42.98], [-15.77, 8.21, 39.67], [-12.74, 9.23, 39.65], [-8.7, -2.88, 36.34], [-15.78, 8.22, 36.39], [-15.8, 8.22, 33.18], [-8.75, -2.83, 32.96], [-6.67, 1.14, 42.82], [-9.7, 0.13, 42.98], [-9.7, 0.12, 39.67], [-6.67, 1.14, 39.65], [-6.67, 1.15, 36.35], [-9.7, 0.16, 36.38], [-9.68, 0.21, 33.15], [-6.64, 1.23, 32.82], [-4.64, 5.18, 42.82], [-7.68, 4.17, 42.98], [-7.68, 4.17, 39.67], [-4.65, 5.18, 39.65], [-4.63, 5.18, 36.42], [-7.67, 4.2, 36.39], [-7.61, 4.25, 33.21], [-4.49, 5.12, 33.15], [-8.69, 7.21, 42.82], [-11.73, 6.2, 42.98], [-11.72, 6.19, 39.67], [-8.69, 7.2, 39.65], [-8.72, 7.23, 36.36], [-11.76, 6.21, 36.41], [-11.8, 6.27, 33.25], [-8.79, 7.21, 33.0], [-6.67, 11.25, 42.82], [-9.7, 10.24, 42.98], [-9.7, 10.24, 39.67], [-6.67, 11.25, 39.65], [-6.68, 11.24, 36.36], [-5.67, -1.88, 36.41], [-5.68, -1.87, 33.17], [-6.66, 11.16, 32.94], [-12.74, -0.88, 42.82], [-3.64, 2.15, 42.98], [-3.63, 2.14, 39.67], [-12.74, -0.89, 39.65], [-12.71, -0.89, 36.4], [-3.63, 2.14, 36.45], [-3.62, 2.1, 33.3], [-12.68, -0.82, 33.14], [-14.76, 5.18, 42.82], [-5.66, 8.22, 42.98], [-5.66, 8.21, 39.67], [-14.76, 5.18, 39.65], [-14.78, 5.19, 36.41], [-5.68, 8.2, 36.43], [-5.73, 8.14, 33.27], [-14.86, 5.04, 33.14]], "relaxed_positions_A": [[-6.07, 2.02, 7.42], [-8.09, -0.0, 9.08], [-8.09, 4.05, 9.08], [-6.08, 2.02, 11.15], [-10.12, 2.03, 11.07], [-8.09, 0.0, 13.1], [-8.09, 4.05, 13.1], [-6.07, 2.02, 15.12], [-10.12, 2.02, 15.12], [-8.09, 0.0, 17.15], [-8.09, 4.05, 17.15], [-6.07, 2.02, 19.17], [-10.12, 2.02, 19.17], [-8.09, 0.0, 21.19], [-8.09, 4.05, 21.19], [-6.07, 2.02, 23.22], [-10.12, 2.02, 23.22], [-8.09, 0.0, 25.24], [-8.09, 4.05, 25.24], [-5.96, 2.1, 27.26], [-10.32, 2.01, 27.65], [-7.96, 0.06, 29.16], [-8.11, 4.0, 29.18], [-10.2, 1.8, 30.67], [-10.12, 6.07, 7.42], [-12.14, 4.04, 9.08], [-12.13, 8.1, 9.08], [-10.12, 6.07, 11.15], [-14.17, 6.07, 11.07], [-12.14, 4.05, 13.1], [-12.14, 8.09, 13.1], [-10.12, 6.07, 15.12], [-14.16, 6.07, 15.12], [-12.14, 4.05, 17.15], [-12.14, 8.09, 17.15], [-10.12, 6.07, 19.17], [-14.16, 6.07, 19.17], [-12.14, 4.05, 21.19], [-12.14, 8.09, 21.19], [-10.12, 6.07, 23.22], [-14.16, 6.07, 23.22], [-12.14, 4.05, 25.24], [-12.14, 8.09, 25.24], [-10.19, 5.99, 27.26], [-14.14, 5.97, 27.22], [-12.24, 4.18, 29.47], [-12.2, 8.2, 28.99], [-14.11, 6.7, 31.08], [-10.12, -2.03, 7.42], [-4.05, 12.14, 9.08], [-12.13, 0.0, 9.08], [-10.12, -2.02, 11.15], [-2.03, 2.03, 11.07], [0.0, 0.0, 13.1], [-12.14, 0.0, 13.1], [-10.12, -2.02, 15.12], [-2.02, 2.02, 15.12], [0.0, 0.0, 17.15], [-12.14, 0.0, 17.15], [-10.12, -2.02, 19.17], [-2.02, 2.02, 19.17], [0.0, 0.0, 21.19], [-12.14, 0.0, 21.19], [-10.12, -2.02, 23.22], [-2.02, 2.02, 23.22], [0.0, 0.0, 25.24], [-12.14, 0.0, 25.24], [-10.13, -1.91, 27.17], [-2.1, 2.05, 27.15], [-16.19, 8.08, 28.88], [-12.29, -0.21, 29.29], [-1.76, 1.56, 31.11], [-2.03, 6.07, 7.42], [-4.05, 4.04, 9.08], [-4.04, 8.1, 9.08], [-2.03, 6.07, 11.15], [-6.07, 6.07, 11.07], [-4.05, 4.05, 13.1], [-4.05, 8.09, 13.1], [-2.02, 6.07, 15.12], [-6.07, 6.07, 15.12], [-4.05, 4.05, 17.15], [-4.05, 8.09, 17.15], [-2.02, 6.07, 19.17], [-6.07, 6.07, 19.17], [-4.05, 4.05, 21.19], [-4.05, 8.09, 21.19], [-2.02, 6.07, 23.22], [-6.07, 6.07, 23.22], [-4.05, 4.05, 25.24], [-4.05, 8.09, 25.24], [-2.06, 6.13, 27.47], [-5.9, 6.01, 27.41], [-3.98, 3.97, 29.47], [-4.01, 8.22, 29.45], [-6.2, 6.05, 31.05], [-6.07, 10.11, 7.42], [-8.09, 8.09, 9.08], [-4.04, 0.0, 9.08], [-6.08, 10.12, 11.15], [-6.07, -2.02, 11.07], [-8.09, 8.09, 13.1], [-4.05, 0.0, 13.1], [-6.07, 10.12, 15.12], [-10.12, 10.12, 15.12], [-8.09, 8.09, 17.15], [-4.05, 0.0, 17.15], [-6.07, 10.12, 19.17], [-10.12, 10.12, 19.17], [-8.09, 8.09, 21.19], [-4.05, 0.0, 21.19], [-6.07, 10.12, 23.22], [-10.12, 10.12, 23.22], [-8.09, 8.09, 25.24], [-4.05, 0.0, 25.24], [-6.09, 10.02, 27.23], [-5.97, -2.02, 27.32], [-8.07, 7.93, 29.15], [-3.94, 0.01, 29.22], [-10.04, 10.03, 30.37], [-10.72, 3.2, 42.72], [-13.76, 2.19, 42.87], [-13.76, 2.18, 39.56], [-10.73, 3.2, 39.54], [-10.71, 3.2, 36.35], [-13.74, 2.18, 36.45], [-13.7, 2.15, 33.42], [-10.74, 3.37, 33.09], [-12.75, 9.27, 42.72], [-15.78, 8.26, 42.87], [-15.78, 8.25, 39.56], [-12.75, 9.27, 39.54], [-8.71, -2.86, 36.33], [-15.79, 8.24, 36.35], [-15.79, 8.24, 33.22], [-8.75, -2.78, 33.07], [-6.68, 1.18, 42.72], [-9.71, 0.17, 42.87], [-9.71, 0.16, 39.56], [-6.68, 1.17, 39.54], [-6.68, 1.17, 36.33], [-9.7, 0.19, 36.37], [-9.68, 0.27, 33.21], [-6.63, 1.25, 32.96], [-4.65, 5.22, 42.72], [-7.69, 4.21, 42.87], [-7.69, 4.21, 39.56], [-4.66, 5.22, 39.54], [-4.65, 5.21, 36.39], [-7.68, 4.22, 36.38], [-7.64, 4.28, 33.29], [-4.49, 5.11, 33.21], [-8.7, 7.25, 42.72], [-11.74, 6.24, 42.87], [-11.73, 6.23, 39.56], [-8.7, 7.24, 39.54], [-8.72, 7.25, 36.35], [-11.76, 6.25, 36.39], [-11.84, 6.31, 33.3], [-8.82, 7.24, 33.11], [-6.68, 11.29, 42.72], [-9.71, 10.28, 42.87], [-9.71, 10.28, 39.56], [-6.68, 11.29, 39.54], [-6.69, 11.28, 36.34], [-5.68, -1.85, 36.39], [-5.7, -1.84, 33.24], [-6.66, 11.16, 33.06], [-12.75, -0.85, 42.72], [-3.64, 2.19, 42.87], [-3.64, 2.18, 39.56], [-12.75, -0.85, 39.54], [-12.73, -0.86, 36.37], [-3.63, 2.16, 36.42], [-3.59, 2.12, 33.34], [-12.65, -0.79, 33.17], [-14.77, 5.22, 42.72], [-5.67, 8.26, 42.87], [-5.66, 8.25, 39.56], [-14.77, 5.22, 39.54], [-14.78, 5.22, 36.38], [-5.69, 8.23, 36.41], [-5.75, 8.14, 33.32], [-14.89, 5.03, 33.21]], "largest_force_eV_per_A": 0.015}, "notes_on_the_results": {"warnings": ["RbAu's bare levels, and so the dipole, are those of its partly filled plane, and may be far from a real surface's. So may the line-up, where the crystals hardly bond.", "The Fermi level has reached r²SCAN's own conduction band, whose carriers hold it back, so the barriers are less sure. The edges are read just behind the relaxed atoms.", "A negative barrier's size isn't reliable, since the edges were corrected after the charge had settled, and the k-mesh misses the band's extremum. It means that there is little or no barrier, and that the other is about the gap.", "NdSb has few states at its Fermi level, which its faces, strain or doping can therefore move, and it's calculated without spin–orbit coupling. On this k-mesh its slab shows a gap of 0.61 eV, within which that level is unsure, and the standard errors allow half of it."]}, "run_times": ["structure search with the learned potential PET-MAD and D3 (184 atoms): 190 s on 16 vCPUs (AMD EPYC).", "r²SCAN+rVV10 potentials and edges of a bulk crystal in our DFT code (2 atoms): 3 s on 16 vCPUs (AMD EPYC).", "HSE06 band edges of a bulk crystal in our DFT code (2 atoms): 4 s on 16 vCPUs (AMD EPYC).", "r²SCAN+rVV10 relaxation of a slab in our DFT code, 5 runs (64 to 184 atoms): 95 to 2,468 s each on 16 vCPUs (Intel Xeon).", "r²SCAN+rVV10 single point of a slab in our DFT code, 5 runs (64 to 184 atoms): 35 to 609 s each on 16 vCPUs (Intel Xeon)."]}